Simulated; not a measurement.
{"property": "energy of slip along a plane", "host": "ZrN", "host_structure": "rock-salt", "slip": "slip by 1/2[1 -1 0] on (1 1 0)", "series": ["The slip by 1/2[1 -1 0] on (1 1 0) in rock-salt crystals", "Slip in rock-salt ZrN"], "definition": "It's the generalised stacking-fault energy: the excess over the perfect crystal, for each unit of area, as the crystal above a plane slips on that below. Its highest value is the unstable fault energy, and isn't a dislocation's Peierls barrier. On the straight path the atoms and the cell relax only along the normal. Its second half mirrors its first. No atom relaxes along the vector, and the plane keeps its smallest cell, so a lower route may exist.", "method": "r²SCAN, with plane waves and PAW, in a leaning periodic cell of 28 atoms with no vacuum, and one slip plane in its 23 Å. The learned potential PET-MAD mapped 121 shifts, up to 1.1 Å to either side of the straight path. It found no route over 4% lower, and r²SCAN's top fell by under 2% when it was shaken and freed sideways. The plane waves faded out smoothly about a cutoff of 510 eV, with Gaussian smearing of 0.2 eV, and energies are taken to zero width. It was relaxed on 10×7×1 k-points, and its energy is on 17×12×2. The DFT code's search for lower electronic states ran on each final structure, and included magnetic ones. PBEsol, RPBE and LDA repeated the highest points as single points on r²SCAN's structures, at 480, 480 and 480 eV. The structures were scaled by 0.993 for PBEsol, 1.007 for RPBE and 0.987 for LDA, which brings the pure host to that functional's own volume. There is no spin–orbit coupling, and no vibration or temperature. Neighbours are listed out to 2.80 Å, or to 1.22 times the nearest one's distance if that is more.", "known_errors": "The energy of slip hasn't been checked against measurements. Cells half as long again moved six curves' tops by 0.3% on average. A search on a wider grid, with about four times the points, found no lower unbroken path for any of 20 curves drawn at random.", "geometry_r2SCAN": {"vector_in_the_printed_cells_ang": [3.243, 0.0, 0.0], "its_length_ang": 3.243, "gap_between_the_atomic_planes_ang": 1.621}, "straight_path": {"highest_energy_mJ_per_m2": {"r2SCAN": 1407, "PBEsol": 1522, "RPBE": 1218, "LDA": 1614}, "agreement": "The methods agree on the sign. They span 396, or 27% of their mean size.", "its_share_of_the_vector": 0.37, "steepest_slope_r2SCAN_GPa": 22.46, "curve_r2SCAN": {"share_of_the_vector": [0.083, 0.167, 0.25, 0.333, 0.37, 0.417, 0.5], "energy_mJ_per_m2": [343, 926, 1283, 1399, 1407, 1402, 1385], "restoring_stress_GPa": [21.91, 18.92, 8.24, 1.5, 0.14, -0.53, 0.0], "expansion_along_the_normal_ang": [0.06, 0.18, 0.29, 0.36, 0.38, 0.4, 0.41], "shortest_distance_across_the_plane_ang": ["Zr–N 2.17", "Zr–N 2.16", "N–Zr 2.17", "N–Zr 2.16", "Zr–N 2.16", "Zr–N 2.15", "N–Zr 2.15"]}, "at_the_highest_point_r2SCAN": {"on_the_coarser_mesh_mJ_per_m2": 1439, "nearest_inequivalent_atoms": [{"element": "Zr", "height_ang": -4.22, "neighbours_ang": "2 N at 2.284, 2 N at 2.293, 2 N at 2.306", "bader_charge_e": 1.97}, {"element": "N", "height_ang": -2.61, "neighbours_ang": "2 Zr at 2.256, 2 Zr at 2.284, 2 Zr at 2.293", "bader_charge_e": -1.99}, {"element": "Zr", "height_ang": -2.6, "neighbours_ang": "2 N at 2.236, 2 N at 2.293, 2 N at 2.300", "bader_charge_e": 2.04}, {"element": "N", "height_ang": -1.06, "neighbours_ang": "1 Zr at 2.157, 2 Zr at 2.236, 2 Zr at 2.293", "bader_charge_e": -1.91}, {"element": "Zr", "height_ang": -1.04, "neighbours_ang": "1 N at 2.157, 2 N at 2.256, 2 N at 2.293", "bader_charge_e": 1.86}, {"element": "Zr", "height_ang": 1.06, "neighbours_ang": "1 N at 2.157, 2 N at 2.256, 2 N at 2.293", "bader_charge_e": 1.86}], "cell_ang": [[3.243, 0.0, 0.0], [0.0, 4.586, 0.0], [1.2, 0.0, 23.085]], "atoms_ang": ["Zr 1.621 2.293 0.839", "N 1.621 0.000 0.838", "Zr 3.243 0.000 2.465", "N 3.243 2.293 2.457", "Zr 1.621 2.293 4.065", "N 1.621 0.000 4.074", "Zr 3.243 0.000 5.690", "N 3.243 2.293 5.700", "Zr 1.621 2.293 7.339", "N 1.621 0.000 7.328", "Zr 3.243 0.000 8.960", "N 3.243 2.293 8.948", "Zr 1.621 2.293 10.517", "N 1.621 0.000 10.500", "Zr 1.200 0.000 12.615", "N 1.200 2.293 12.633", "Zr 2.821 2.293 14.173", "N 2.821 0.000 14.184", "Zr 1.200 0.000 15.794", "N 1.200 2.293 15.804", "Zr 2.821 2.293 17.443", "N 2.821 0.000 17.433", "Zr 1.200 0.000 19.068", "N 1.200 2.293 19.058", "Zr 2.821 2.293 20.668", "N 2.821 0.000 20.676", "Zr 1.200 0.000 22.294", "N 1.200 2.293 22.294"]}}, "perfect_crystal_r2SCAN": {"space_group": "Fm-3m (225)", "unstrained_cell_to_which_the_indices_refer": {"a_ang": 4.586, "b_ang": 4.586, "c_ang": 4.586, "alpha": 90.0, "beta": 90.0, "gamma": 90.0}, "bulk_modulus_at_fixed_shape_and_sites_GPa": 262, "atoms": [{"element": "Zr", "neighbours_ang": "6 N at 2.293", "bader_charge_e": 1.98}, {"element": "N", "neighbours_ang": "6 Zr at 2.293", "bader_charge_e": -1.98}]}, "run_times": ["r²SCAN relaxation of the perfect crystal, in the DFT code (2 atoms): 22 s on 8 vCPUs (AMD EPYC).", "a search of paths of slip on the learned potential PET-MAD (16 atoms): 37 s on 16 vCPUs (AMD EPYC).", "r²SCAN single points of the perfect crystal, in the DFT code (28 atoms): 158 s on 8 vCPUs (Intel Xeon).", "r²SCAN relaxations and single points along a slip, in the DFT code, 8 runs (28 atoms): 102 to 366 s each on 16 vCPUs (AMD EPYC, AMD EPYC 9755, Intel Xeon).", "PBEsol search for the perfect crystal's volume, in the DFT code (2 atoms): 23 s on 8 vCPUs (Intel Xeon).", "PBEsol single points on r²SCAN's structures, in the DFT code (28 atoms): 125 s on 16 vCPUs (Intel Xeon 6975P-C).", "RPBE search for the perfect crystal's volume, in the DFT code (2 atoms): 23 s on 8 vCPUs (Intel Xeon).", "RPBE single points on r²SCAN's structures, in the DFT code (28 atoms): 150 s on 16 vCPUs (Intel Xeon 6975P-C).", "LDA search for the perfect crystal's volume, in the DFT code (2 atoms): 22 s on 8 vCPUs (Intel Xeon).", "LDA single points on r²SCAN's structures, in the DFT code (28 atoms): 153 s on 16 vCPUs (Intel Xeon 6975P-C)."]}